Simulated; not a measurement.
{"subject": "Diffusion of the Co vacancy along the coincidence interface of B20 CoSi(001) with bcc Ta(110)", "series": ["Vacancies, alone or with a guest, diffusing along the coincidence interface of B20 CoSi(001) with bcc Ta(110), in which the moving element changes", "Diffusion of the Co vacancy along interfaces of CoSi (B20), in which the liner or cap changes"], "method": "Plane-wave PAW r²SCAN, at a cutoff of 510 eV, with no spin–orbit coupling, zero-point energy, tunnelling or entropy. The periodic cell has 204 sites and one defect, 8.8 Å from its images. Its size is fixed, as are the atoms at its second interface, 13.6 Å away through the CoSi and 9.3 Å on the other side. The perfect crystal's cell has 128 sites, and meshes that are about as dense. A learned potential proposed the defect's forms and the hops between them, some of several atoms at once, from 4.5 Å into the CoSi, where heights are negative, to 1.0 Å beyond the interface. An optimiser of ours then relaxed on r²SCAN's forces the forms that might be lowest, and the forms and saddles of the lowest routes, aiming at 0.03 eV/Å, on 3 k-points and with a Gaussian smearing of 0.25 eV. Those runs had no spin. Hops in which atoms pass from site to site in a ring round the cell, or that take an antisite about half its width from the rest of the defect, were left out. Each relaxed hop was traced from end to end, in steps that move no atom by more than about 1 Å, so a short one may have no points but its ends and its top. No frequencies were calculated. Each energy is a single point on 22 k-points, with a search for lower electronic states, extrapolated from a smearing of 0.15 eV. There the program solves a few k-points and interpolates to the rest, and the search's trials take a coarser mesh. The other methods are such single points on r²SCAN's deciding structures, on 22 k-points, scaled to their own volume of CoSi: PBEsol (390 eV, lengths × 1.0007) and RPBE (390 eV, lengths × 1.0174). Lengths, charges and moments are r²SCAN's. A route is a chain of hops that carries the defect on without end, at least partly along the named direction, and its migration barrier is its highest point over that defect's lowest form. Either element could hop into the vacancy, making antisites near it (up to three in the search's starts), so the defect is any such group that lacks one Co atom, and it travels whole. Routes that need a second vacancy are left out. The clean interface has the crystal's composition, and a strongly bound defect may mean that a real one doesn't. Each migration barrier counts from the lowest state in its own cell, so where the interface binds the mover it can have a higher one than the crystal and still carry more.", "known_errors": "In random cases without a gap, a second search, twice as hard and on another potential, changed the easiest direction's value by 0.03 eV on average (2% of the mean value), and by over 0.1 eV in 4 of 32, and the other direction's by 0.02 eV on average (1% of the mean value), and by over 0.1 eV in 3 of 32. In tests, mostly of metals' grain boundaries, a new search in a cell of about twice the area changed the easiest direction's value by 0.15 eV on average (8% of the mean value), and by over 0.1 eV in 7 of 12, and the other direction's by 0.13 eV on average (6% of the mean value), and by over 0.1 eV in 3 of 11. One ordered boundary or interface at 0 K isn't a real one, which is more disordered and has many routes. ", "lab_check": "This sort missed its lab check, of activation energies along wires' interfaces. Differences between liners or caps were off by 0.39 eV, or 128% of their measured size. Real liners and caps are often amorphous, and ours are crystals.", "clean_interface": {"method": "r²SCAN", "surface_cells_of_wire_and_partner": [6, 15], "angle_between_their_shortest_lattice_vectors_deg": 1.0, "wire_strain_percent": 0, "partner_principal_strains_percent": [2.7, -3.2], "wire_thickness_A": 13.6, "partner_thickness_A": 9.3, "wire_atoms_in_a_full_layer": 24, "wire_atoms_added_at_the_interface": 0, "wires_outer_layers": [{"atoms": 24, "spacing_from_the_partners_first_layer_A": 2.4}], "pairs_across_the_interface": {"Co-Ta": {"shortest_A": 2.35, "within_3.55_A": {"pairs_per_nm2": 30.4, "mean_A": 2.98}}, "Si-Ta": {"shortest_A": 2.47, "within_3.37_A": {"pairs_per_nm2": 27.8, "mean_A": 2.87}}}, "work_of_separation_J_m2": 3.81, "work_of_parting_one_layer_within_the_wire_J_m2": 3.12, "doubts": ["Some of these results are doubtful; see the notes after them."], "found_by": "learned potentials' searches over translations and the number of the wire's formula units, with the lowest forms relaxed in r²SCAN. The orientation and termination were chosen, and the interface was kept sharp.", "notes_on_the_results": {"doubts": ["It has an electronic state 0.09 eV a cell below the one in which it was relaxed."]}}, "doubts": ["Some of these results are doubtful; see the notes after them."], "in_the_perfect_crystal": [{"defect": "the Co vacancy", "searched": {"PET-OMAT": {"starts": 277, "forms": 119, "paths": 27}, "r²SCAN": {"forms": 8, "paths": 1}}, "forms": [{"form": "A", "emptiest_Co_site_before_it_was_emptied": {"neighbours_A": {"Si": [2.29, 2.31, 2.31, 2.31, 2.4, 2.4, 2.4], "Co": [2.7, 2.7, 2.7, 2.7, 2.7, 2.7]}, "next_atom_beyond_those_A": 3.59, "Voronoi_volume_A3": 10.5}, "nearest_atom_to_that_site_now_A": 2.19, "over_the_lowest_form_eV": {"r²SCAN": 0.0}}, {"form": "B", "antisites": ["Co on Si, 2.4 Å from the empty site", "Si on Co, 2.7 Å from the empty site"], "element_of_the_empty_site": "Co", "emptiest_Co_site_before_it_was_emptied": {"neighbours_A": {"Si": [2.29, 2.31, 2.31, 2.31, 2.4, 2.4, 2.4], "Co": [2.7, 2.7, 2.7, 2.7, 2.7, 2.7]}, "next_atom_beyond_those_A": 3.59, "Voronoi_volume_A3": 10.5}, "nearest_atom_to_that_site_now_A": 2.13, "over_the_lowest_form_eV": {"r²SCAN": 3.42}}, {"form": "C", "antisites": ["Co on Si, 2.4 Å from the empty site", "Si on Co, 2.7 Å from the empty site"], "element_of_the_empty_site": "Co", "emptiest_Co_site_before_it_was_emptied": {"neighbours_A": {"Si": [2.29, 2.31, 2.31, 2.31, 2.4, 2.4, 2.4], "Co": [2.7, 2.7, 2.7, 2.7, 2.7, 2.7]}, "next_atom_beyond_those_A": 3.59, "Voronoi_volume_A3": 10.5}, "nearest_atom_to_that_site_now_A": 2.03, "over_the_lowest_form_eV": {"r²SCAN": 3.43}}, {"form": "D", "antisites": ["Si on Co, 4.5 Å from the empty site"], "element_of_the_empty_site": "Si", "emptiest_Si_site_before_it_was_emptied": {"neighbours_A": {"Co": [2.29, 2.31, 2.31, 2.31, 2.4, 2.4, 2.4], "Si": [2.71, 2.71, 2.71, 2.71, 2.71, 2.71]}, "next_atom_beyond_those_A": 3.59, "Voronoi_volume_A3": 10.6}, "nearest_atom_to_that_site_now_A": 2.33, "over_the_lowest_form_eV": {"r²SCAN": 3.54}}, {"form": "E", "antisites": ["Si on Co, 4.2 Å from the empty site"], "element_of_the_empty_site": "Si", "emptiest_Si_site_before_it_was_emptied": {"neighbours_A": {"Co": [2.29, 2.31, 2.31, 2.31, 2.4, 2.4, 2.4], "Si": [2.71, 2.71, 2.71, 2.71, 2.71, 2.71]}, "next_atom_beyond_those_A": 3.59, "Voronoi_volume_A3": 10.6}, "nearest_atom_to_that_site_now_A": 2.35, "over_the_lowest_form_eV": {"r²SCAN": 3.59}}, {"form": "F", "antisites": ["Co on Si, 2.4 Å from the empty site", "Si on Co, 3.9 Å from the empty site"], "element_of_the_empty_site": "Co", "emptiest_Co_site_before_it_was_emptied": {"neighbours_A": {"Si": [2.29, 2.31, 2.31, 2.31, 2.4, 2.4, 2.4], "Co": [2.7, 2.7, 2.7, 2.7, 2.7, 2.7]}, "next_atom_beyond_those_A": 3.59, "Voronoi_volume_A3": 10.5}, "nearest_atom_to_that_site_now_A": 2.14, "over_the_lowest_form_eV": {"r²SCAN": 3.67}}], "main_hops": [{"hop": 1, "between_forms": ["A", "A"], "atoms_that_move_A": [["Co", 2.61]], "Co_at_the_top": {"neighbours_A": {"Si": [2.07, 2.24, 2.27, 2.29, 2.38], "Co": [2.38]}, "next_atom_beyond_those_A": 2.94, "Voronoi_volume_A3": 12.6, "Bader_charge_e": -0.63, "moment_muB": 0.81}, "top_over_its_two_ends_eV": {"r²SCAN": [3.4, 3.4]}, "top_over_the_lowest_form_eV": {"r²SCAN": 3.4}}], "lowest_route_in_any_direction": {"hops_in_a_repeat": 2, "repeat_A": 4.38, "highest_hop": 1, "migration_barrier_eV": {"r²SCAN": 3.4, "PBEsol": 3.3, "RPBE": 3.02}}}], "at_the_interface": [{"defect": "the Co vacancy", "searched": {"PET-OMAT": {"starts": 807, "forms": 280, "paths": 496}, "r²SCAN": {"forms": 17, "paths": 10, "further_tops_looked_at": 7}}, "forms": [{"form": "A", "emptiest_Co_site_before_it_was_emptied": {"height_A": -1.14, "neighbours_A": {"Si": [2.17, 2.28, 2.28, 2.33, 2.36], "Ta": [2.35], "Co": [2.57, 2.59, 2.72]}, "next_atom_beyond_those_A": 3.08, "Voronoi_volume_A3": 11.4}, "nearest_atom_to_that_site_now_A": 1.71, "over_the_lowest_form_eV": {"r²SCAN": 0.0}}, {"form": "B", "emptiest_Co_site_before_it_was_emptied": {"height_A": -4.11, "neighbours_A": {"Si": [2.27, 2.29, 2.3, 2.3, 2.38, 2.39], "Co": [2.63, 2.69, 2.69, 2.69, 2.74, 2.74]}, "next_atom_beyond_those_A": 3.05, "Voronoi_volume_A3": 10.9}, "nearest_atom_to_that_site_now_A": 2.18, "over_the_lowest_form_eV": {"r²SCAN": 0.51}}, {"form": "C", "emptiest_Co_site_before_it_was_emptied": {"height_A": -4.1, "neighbours_A": {"Si": [2.27, 2.28, 2.32, 2.35, 2.41, 2.45, 2.47], "Co": [2.59, 2.67, 2.69, 2.7, 2.71, 2.72]}, "next_atom_beyond_those_A": 3.38, "Voronoi_volume_A3": 10.6}, "nearest_atom_to_that_site_now_A": 2.18, "over_the_lowest_form_eV": {"r²SCAN": 0.56}}, {"form": "D", "emptiest_Co_site_before_it_was_emptied": {"height_A": -4.07, "neighbours_A": {"Si": [2.28, 2.29, 2.31, 2.34, 2.37, 2.38, 2.67], "Co": [2.66, 2.67, 2.67, 2.7, 2.73, 2.83]}, "next_atom_beyond_those_A": 3.53, "Voronoi_volume_A3": 10.8}, "nearest_atom_to_that_site_now_A": 2.17, "over_the_lowest_form_eV": {"r²SCAN": 0.61}}, {"form": "E", "emptiest_Co_site_before_it_was_emptied": {"height_A": -3.32, "neighbours_A": {"Si": [2.23, 2.28, 2.3, 2.31, 2.34, 2.4, 2.42], "Co": [2.57, 2.62, 2.63, 2.66, 2.69, 2.81]}, "next_atom_beyond_those_A": 3.47, "Voronoi_volume_A3": 10.1}, "nearest_atom_to_that_site_now_A": 1.95, "over_the_lowest_form_eV": {"r²SCAN": 0.62}}, {"form": "F", "emptiest_Co_site_before_it_was_emptied": {"height_A": -4.0, "neighbours_A": {"Si": [2.28, 2.28, 2.31, 2.33, 2.38, 2.39, 2.93], "Co": [2.66, 2.7, 2.7, 2.7, 2.71, 2.83]}, "next_atom_beyond_those_A": 3.58, "Voronoi_volume_A3": 11.0}, "nearest_atom_to_that_site_now_A": 2.17, "over_the_lowest_form_eV": {"r²SCAN": 0.7}}, {"form": "G", "emptiest_Co_site_before_it_was_emptied": {"height_A": -1.08, "neighbours_A": {"Si": [2.25, 2.28, 2.28, 2.28, 2.3], "Ta": [2.46, 2.88, 2.93], "Co": [2.56, 2.61, 2.79]}, "next_atom_beyond_those_A": 3.51, "Voronoi_volume_A3": 11.2}, "nearest_atom_to_that_site_now_A": 2.17, "over_the_lowest_form_eV": {"r²SCAN": 0.74}}, {"form": "H", "emptiest_Co_site_before_it_was_emptied": {"height_A": -2.06, "neighbours_A": {"Si": [2.24, 2.24, 2.24, 2.25, 2.34, 2.38], "Co": [2.59, 2.59, 2.63, 2.65, 2.69], "Ta": [2.83]}, "next_atom_beyond_those_A": 3.52, "Voronoi_volume_A3": 10.4}, "nearest_atom_to_that_site_now_A": 2.08, "over_the_lowest_form_eV": {"r²SCAN": 0.77}}, {"form": "I", "emptiest_Co_site_before_it_was_emptied": {"height_A": -0.98, "neighbours_A": {"Si": [2.21, 2.26, 2.3, 2.42, 2.51], "Ta": [2.44], "Co": [2.63, 2.68, 2.74]}, "next_atom_beyond_those_A": 2.9, "Voronoi_volume_A3": 11.9}, "nearest_atom_to_that_site_now_A": 1.99, "over_the_lowest_form_eV": {"r²SCAN": 0.8}}, {"form": "J", "emptiest_Co_site_before_it_was_emptied": {"height_A": -1.6, "neighbours_A": {"Si": [2.32, 2.36, 2.36, 2.43, 2.45, 2.48], "Co": [2.71, 2.74, 2.82, 2.83, 2.84]}, "next_atom_beyond_those_A": 3.09, "Voronoi_volume_A3": 12.6}, "nearest_atom_to_that_site_now_A": 2.19, "over_the_lowest_form_eV": {"r²SCAN": 0.93}}, {"form": "K", "emptiest_Co_site_before_it_was_emptied": {"height_A": -1.66, "neighbours_A": {"Si": [2.31, 2.35, 2.35, 2.4, 2.43, 2.43], "Co": [2.68, 2.72, 2.76, 2.81, 2.83]}, "next_atom_beyond_those_A": 3.13, "Voronoi_volume_A3": 12.4}, "nearest_atom_to_that_site_now_A": 2.19, "over_the_lowest_form_eV": {"r²SCAN": 0.97}}, {"form": "L", "emptiest_Co_site_before_it_was_emptied": {"height_A": -0.89, "neighbours_A": {"Si": [2.21, 2.3, 2.38, 2.45, 2.64], "Ta": [2.53, 2.72, 2.78], "Co": [2.68, 2.68, 2.69]}, "next_atom_beyond_those_A": 3.36, "Voronoi_volume_A3": 12.0}, "nearest_atom_to_that_site_now_A": 2.01, "over_the_lowest_form_eV": {"r²SCAN": 0.97}}, {"form": "M", "emptiest_Co_site_before_it_was_emptied": {"height_A": -3.03, "neighbours_A": {"Si": [2.3, 2.31, 2.35, 2.39, 2.42, 2.49, 2.52], "Co": [2.66, 2.68, 2.71, 2.73, 2.73, 2.76]}, "next_atom_beyond_those_A": 3.58, "Voronoi_volume_A3": 11.0}, "nearest_atom_to_that_site_now_A": 2.22, "over_the_lowest_form_eV": {"r²SCAN": 1.12}}], "main_hops": [{"hop": 1, "between_forms": ["K", "L"], "atoms_that_move_A": [["Co", 2.62]], "Co_at_the_top": {"height_A": -0.82, "neighbours_A": {"Si": [2.18, 2.24], "Ta": [2.41, 2.63], "Co": [2.69]}, "next_atom_beyond_those_A": 3.02, "Voronoi_volume_A3": 15.3, "Bader_charge_e": -0.49, "moment_muB": -1.15}, "top_over_its_two_ends_eV": {"r²SCAN": [1.72, 1.71]}, "top_over_the_lowest_form_eV": {"r²SCAN": 2.69}}, {"hop": 2, "between_forms": ["I", "J"], "atoms_that_move_A": [["Co", 2.68]], "Co_at_the_top": {"height_A": -0.85, "neighbours_A": {"Si": [2.17, 2.2], "Ta": [2.37, 2.55], "Co": [2.71]}, "next_atom_beyond_those_A": 2.86, "Voronoi_volume_A3": 14.9, "Bader_charge_e": -0.66, "moment_muB": 0.97}, "top_over_its_two_ends_eV": {"r²SCAN": [1.9, 1.77]}, "top_over_the_lowest_form_eV": {"r²SCAN": 2.7}}, {"hop": 3, "between_forms": ["M", "L"], "atoms_that_move_A": [["Co", 2.59]], "Co_at_the_top": {"height_A": -1.72, "neighbours_A": {"Si": [2.17, 2.21, 2.27, 2.35], "Co": [2.56]}, "next_atom_beyond_those_A": 2.85, "Voronoi_volume_A3": 13.7, "Bader_charge_e": -0.54, "moment_muB": -0.92}, "top_over_its_two_ends_eV": {"r²SCAN": [1.78, 1.93]}, "top_over_the_lowest_form_eV": {"r²SCAN": 2.9}}, {"hop": 4, "between_forms": ["M", "F"], "atoms_that_move_A": [["Co", 2.68]], "Co_at_the_top": {"height_A": -2.88, "neighbours_A": {"Si": [2.17, 2.18, 2.18]}, "next_atom_beyond_those_A": 2.63, "Voronoi_volume_A3": 14.0, "Bader_charge_e": -0.4, "moment_muB": -1.04}, "top_over_its_two_ends_eV": {"r²SCAN": [1.88, 2.3]}, "top_over_the_lowest_form_eV": {"r²SCAN": 3.0}}], "lowest_route_along_[100]": {"hops_in_a_repeat": 9, "repeat_A": {"[100]": 4.38, "[010]": 13.15}, "highest_hop": 4, "migration_barrier_eV": {"r²SCAN": 3.0, "PBEsol": 3.15, "RPBE": 2.75}}, "lowest_route_along_[010]": {"hops_in_a_repeat": 9, "repeat_A": {"[100]": 4.38, "[010]": 13.15}, "highest_hop": 4, "migration_barrier_eV": {"r²SCAN": 3.0, "PBEsol": 3.15, "RPBE": 2.75}}}], "result": {"in the perfect crystal": {"migration_barrier_eV": {"r²SCAN": 3.4, "PBEsol": 3.3, "RPBE": 3.02}}, "along [100]": {"migration_barrier_eV": {"r²SCAN": 3.0, "PBEsol": 3.15, "RPBE": 2.75}}, "along [010]": {"migration_barrier_eV": {"r²SCAN": 3.0, "PBEsol": 3.15, "RPBE": 2.75}}, "segregation_energy_eV_negative_if_bound": {"r²SCAN": -0.81, "PBEsol": -0.78, "RPBE": -0.68}, "easiest_top_over_the_lowest_state_in_the_perfect_crystal_eV": {"r²SCAN": 2.19, "PBEsol": 2.37, "RPBE": 2.06}, "easiest_direction_less_the_perfect_crystal_eV": {"r²SCAN": -0.4, "PBEsol": -0.15, "RPBE": -0.27}, "agreement": "The methods agree on the sign. In r²SCAN, PBEsol and RPBE the migration barrier is lower along the interface. They span 0.25 eV, or 62% of the largest.", "with_the_segregation_energy_counted": {"about": "That difference plus the segregation energy is the change in the activation energy of the flux that this defect carries, while it's dilute and in equilibrium with the perfect crystal. A strongly bound one soon fills its sites, and then gains less. Another defect may carry more.", "easiest_direction_less_the_perfect_crystal_eV": {"r²SCAN": -1.21, "PBEsol": -0.94, "RPBE": -0.95}, "agreement": "The methods agree on the sign. In r²SCAN, PBEsol and RPBE that flux has a lower activation energy along the interface. They span 0.27 eV, or 22% of the largest."}, "log10_rates": {"about": "The common logarithm of (kT/h) exp(−E/kT), per second, with that migration barrier as E. The prefactor is assumed, and entropies and correlation are left out, so it may be off by a few powers of ten. It's for a defect that is already there.", "at_100_C": {"easiest direction": {"r²SCAN": -27.6, "PBEsol": -29.7, "RPBE": -24.3, "spread": 5.4}, "perfect crystal": {"r²SCAN": -33.0, "PBEsol": -31.7, "RPBE": -27.9, "spread": 5.1}}, "at_400_C": {"easiest direction": {"r²SCAN": -9.3, "PBEsol": -10.4, "RPBE": -7.4, "spread": 3.0}, "perfect crystal": {"r²SCAN": -12.3, "PBEsol": -11.6, "RPBE": -9.5, "spread": 2.8}}}}, "structures": {"of": "the Co vacancy, at the interface, relaxed in r²SCAN", "cell_A": [[8.7644, 0.0, 0.0], [-4.3822, 13.1466, 0.0], [-0.8282, -0.6811, 22.8936]], "interface_at_z_A": 11.45, "symbols": "Si Si Si Si Si Si Si Si Si Si Si Si Ta Ta Ta Ta Ta Ta Ta Ta Ta Ta Ta Ta Ta Ta Ta Co Co Co Co Co Co Co Co Co Co Co Co Si Si Si Si Si Si Si Si Si Si Si Si Si Si Si Si Si Si Si Si Si Si Si Si Si Si Si Si Si Si Si Si Si Si Si Si Si Si Si Si Si Si Si Si Si Si Si Si Si Si Si Si Si Si Si Si Si Si Si Si Ta Ta Ta Ta Ta Ta Ta Ta Ta Ta Ta Ta Ta Ta Ta Ta Ta Ta Ta Ta Ta Ta Ta Ta Ta Ta Ta Ta Ta Ta Ta Ta Ta Ta Ta Ta Ta Ta Ta Ta Ta Ta Ta Ta Ta Co Co Co Co Co Co Co Co Co Co Co Co Co Co Co Co Co Co Co Co Co Co Co Co Co Co Co Co Co Co Co Co Co Co Co Co Co Co Co Co Co Co Co Co Co Co Co Co Co Co Co Co Co Co Co Co Co Co Co", "lowest_form_A": [[2.82, 10.68, 21.5], [-1.28, 2.25, 21.52], [-1.61, 6.48, 21.77], [-1.36, 10.79, 21.54], [2.89, 2.19, 21.57], [2.98, 6.43, 21.85], [1.58, -0.13, 22.22], [1.64, 4.31, 22.17], [1.54, 8.58, 22.36], [6.01, -0.08, 21.81], [6.0, 4.26, 22.44], [-2.85, 8.64, 21.87], [1.08, 1.31, 19.65], [-2.51, 11.92, 19.54], [-1.59, 9.25, 19.4], [-0.61, 6.58, 19.52], [0.18, 3.87, 19.54], [6.81, 1.23, 19.33], [3.39, 11.87, 19.34], [4.35, 9.3, 19.47], [5.11, 6.6, 19.8], [6.05, 3.89, 19.73], [4.04, 1.22, 19.43], [0.45, 11.75, 19.55], [1.36, 9.17, 19.64], [2.21, 6.53, 19.49], [3.07, 3.84, 19.44], [-0.5, -0.01, 21.45], [-0.6, 4.45, 21.7], [-0.56, 8.58, 21.59], [3.72, -0.1, 21.54], [3.93, 4.42, 21.62], [3.66, 8.49, 21.63], [-3.72, 10.83, 22.2], [0.77, 2.18, 22.44], [0.71, 6.45, 22.45], [0.72, 10.88, 22.38], [5.14, 2.09, 22.17], [5.09, 6.52, 22.61], [-4.16, 12.86, 0.74], [0.24, 4.1, 0.92], [0.21, 8.46, 0.91], [0.24, 12.85, 0.83], [4.66, 4.07, 0.87], [4.61, 8.48, 0.98], [-2.79, 10.66, 1.58], [1.6, 1.9, 1.63], [1.59, 6.27, 1.72], [1.58, 10.67, 1.64], [6.0, 1.88, 1.56], [5.98, 6.28, 1.79], [3.79, 11.51, 3.02], [-0.59, 2.71, 3.04], [-0.59, 7.11, 3.14], [-0.6, 11.5, 3.01], [3.81, 2.72, 3.06], [3.78, 7.1, 3.13], [2.42, 0.55, 3.82], [2.43, 4.91, 3.92], [2.41, 9.31, 3.89], [6.81, 0.56, 3.83], [6.81, 4.9, 3.93], [-1.97, 9.31, 3.9], [-4.15, 12.88, 5.21], [0.24, 4.1, 5.3], [0.22, 8.48, 5.28], [0.24, 12.9, 5.22], [4.62, 4.1, 5.31], [4.61, 8.49, 5.28], [-2.78, 10.68, 6.02], [1.61, 1.94, 6.08], [1.61, 6.3, 6.13], [1.6, 10.68, 6.03], [5.98, 1.93, 6.07], [5.99, 6.3, 6.15], [3.77, 11.5, 7.43], [-0.57, 2.78, 7.5], [-0.6, 7.11, 7.58], [-0.58, 11.54, 7.36], [3.76, 2.74, 7.55], [3.82, 7.16, 7.53], [2.45, 0.56, 8.22], [2.41, 4.94, 8.36], [2.47, 9.36, 8.25], [6.79, 0.55, 8.2], [-1.92, 4.94, 8.36], [-2.0, 9.35, 8.26], [-4.14, 12.83, 9.53], [0.26, 4.0, 10.26], [0.24, 8.51, 9.71], [0.18, 12.81, 9.91], [4.6, 4.05, 9.77], [4.7, 8.56, 10.24], [-2.59, 10.99, 10.34], [1.45, 1.66, 10.44], [1.74, 6.37, 10.52], [1.46, 10.68, 10.29], [6.04, 1.73, 10.39], [5.92, 6.24, 10.5], [2.48, 10.41, 12.52], [3.28, 7.74, 12.54], [4.17, 5.21, 12.37], [4.93, 2.69, 12.46], [5.75, -0.02, 12.43], [-0.54, 10.41, 12.22], [0.36, 7.79, 12.41], [1.16, 5.17, 12.66], [2.1, 2.61, 12.62], [2.9, -0.08, 12.19], [-3.5, 10.28, 12.52], [-2.58, 7.73, 12.65], [-1.62, 5.14, 12.58], [-0.84, 2.48, 12.4], [0.05, -0.18, 12.21], [3.4, 11.79, 14.76], [4.28, 9.14, 14.88], [5.14, 6.48, 14.91], [6.03, 3.88, 14.88], [6.88, 1.26, 14.76], [0.46, 11.72, 14.73], [1.38, 9.12, 14.81], [2.23, 6.51, 14.92], [3.14, 3.89, 14.88], [3.98, 1.22, 14.73], [-2.44, 11.78, 14.72], [-1.52, 9.18, 14.82], [-0.67, 6.52, 14.9], [0.16, 3.85, 14.89], [1.04, 1.22, 14.75], [0.06, -0.02, 17.08], [-3.43, 10.5, 17.13], [-2.6, 7.82, 17.21], [-1.71, 5.18, 17.27], [-0.86, 2.56, 17.14], [5.84, -0.05, 17.05], [2.37, 10.46, 17.14], [3.26, 7.85, 17.22], [4.16, 5.25, 17.26], [5.0, 2.6, 17.18], [2.95, -0.06, 17.09], [-0.53, 10.51, 17.1], [0.34, 7.88, 17.2], [1.2, 5.22, 17.19], [2.06, 2.55, 17.16], [3.74, 10.62, 0.79], [8.11, 1.86, 0.71], [-0.65, 6.25, 0.96], [-0.68, 10.58, 0.75], [3.76, 1.88, 0.77], [3.74, 6.17, 0.95], [-1.93, 12.8, 1.65], [2.5, 4.02, 1.77], [2.45, 8.42, 1.77], [2.49, 12.8, 1.7], [6.84, 4.02, 1.76], [-1.9, 8.43, 1.83], [0.28, 0.59, 2.94], [0.28, 4.95, 3.07], [0.28, 9.37, 3.03], [4.67, 0.59, 2.96], [4.67, 4.94, 3.07], [4.66, 9.37, 3.05], [-2.84, 11.56, 3.88], [1.55, 2.78, 3.93], [1.55, 7.15, 3.98], [1.54, 11.56, 3.89], [5.94, 2.78, 3.93], [5.92, 7.15, 4.0], [3.74, 10.64, 5.17], [-0.64, 1.88, 5.21], [-0.65, 6.24, 5.26], [-0.64, 10.64, 5.17], [3.74, 1.87, 5.2], [3.74, 6.24, 5.27], [-1.91, 12.85, 6.06], [2.47, 4.06, 6.19], [2.48, 8.44, 6.14], [2.47, 12.83, 6.07], [6.86, 4.07, 6.18], [-1.91, 8.42, 6.16], [0.29, 0.61, 7.36], [0.28, 5.0, 7.46], [0.31, 9.37, 7.37], [4.64, 0.62, 7.38], [4.68, 4.99, 7.47], [4.67, 9.4, 7.37], [-2.82, 11.6, 8.19], [1.54, 2.8, 8.41], [1.56, 7.18, 8.35], [1.54, 11.59, 8.22], [5.91, 2.76, 8.32], [5.94, 7.23, 8.43], [3.82, 10.63, 9.7], [-0.63, 1.82, 9.57], [-0.6, 6.19, 9.9], [-0.62, 10.68, 9.43], [3.67, 1.74, 9.78], [3.78, 6.28, 9.65], [2.54, 4.04, 10.55], [2.39, 8.58, 10.4], [2.52, 12.73, 10.34], [6.72, 3.95, 10.47], [-1.81, 8.64, 10.52]], "top_of_the_easiest_route_A": [[2.82, 10.68, 21.5], [-1.28, 2.25, 21.52], [-1.61, 6.48, 21.77], [-1.36, 10.79, 21.54], [2.89, 2.19, 21.57], [2.98, 6.43, 21.85], [1.58, -0.13, 22.22], [1.64, 4.31, 22.17], [1.54, 8.58, 22.36], [6.01, -0.08, 21.81], [6.0, 4.26, 22.44], [-2.85, 8.64, 21.87], [1.08, 1.31, 19.65], [-2.51, 11.92, 19.54], [-1.59, 9.25, 19.4], [-0.61, 6.58, 19.52], [0.18, 3.87, 19.54], [6.81, 1.23, 19.33], [3.39, 11.87, 19.34], [4.35, 9.3, 19.47], [5.11, 6.6, 19.8], [6.05, 3.89, 19.73], [4.04, 1.22, 19.43], [0.45, 11.75, 19.55], [1.36, 9.17, 19.64], [2.21, 6.53, 19.49], [3.07, 3.84, 19.44], [-0.5, -0.01, 21.45], [-0.6, 4.45, 21.7], [-0.56, 8.58, 21.59], [3.72, -0.1, 21.54], [3.93, 4.42, 21.62], [3.66, 8.49, 21.63], [-3.72, 10.83, 22.2], [0.77, 2.18, 22.44], [0.71, 6.45, 22.45], [0.72, 10.88, 22.38], [5.14, 2.09, 22.17], [5.09, 6.52, 22.61], [-4.16, 12.86, 0.73], [0.24, 4.09, 0.91], [0.21, 8.46, 0.9], [0.23, 12.84, 0.82], [4.65, 4.06, 0.86], [4.61, 8.47, 0.98], [-2.8, 10.65, 1.58], [1.59, 1.88, 1.62], [1.59, 6.25, 1.72], [1.58, 10.66, 1.63], [5.99, 1.87, 1.55], [5.98, 6.26, 1.78], [3.79, 11.49, 3.0], [-0.59, 2.7, 3.03], [-0.59, 7.09, 3.13], [-0.61, 11.48, 2.99], [3.8, 2.7, 3.05], [3.78, 7.08, 3.12], [2.41, 0.54, 3.81], [2.42, 4.88, 3.91], [2.41, 9.27, 3.87], [6.8, 0.53, 3.81], [6.81, 4.87, 3.92], [-1.97, 9.28, 3.88], [-4.16, 12.85, 5.18], [0.28, 4.1, 5.38], [0.24, 8.46, 5.24], [0.22, 12.87, 5.19], [4.6, 4.07, 5.29], [4.61, 8.45, 5.25], [-2.78, 10.65, 5.98], [1.58, 1.92, 6.07], [1.54, 6.21, 6.18], [1.6, 10.66, 6.0], [5.96, 1.89, 6.04], [6.02, 6.25, 6.14], [3.76, 11.45, 7.4], [-0.67, 2.62, 7.4], [-0.53, 7.03, 7.48], [-0.58, 11.51, 7.33], [3.78, 2.7, 7.54], [3.86, 7.13, 7.49], [2.44, 0.48, 8.22], [2.52, 5.02, 8.3], [2.47, 9.32, 8.21], [6.8, 0.5, 8.21], [-1.8, 4.79, 8.32], [-1.94, 9.24, 8.16], [-4.14, 12.8, 9.53], [0.22, 4.01, 10.68], [0.25, 8.46, 9.65], [0.22, 12.78, 9.86], [4.59, 4.03, 9.75], [4.67, 8.48, 10.28], [-2.74, 10.56, 10.15], [1.48, 1.73, 10.38], [1.74, 6.36, 10.51], [1.43, 10.62, 10.27], [6.06, 1.71, 10.42], [5.99, 6.23, 10.46], [2.47, 10.47, 12.5], [3.27, 7.79, 12.54], [4.19, 5.27, 12.36], [4.93, 2.73, 12.48], [5.82, 0.03, 12.49], [-0.6, 10.53, 12.2], [0.35, 7.88, 12.36], [1.19, 5.28, 12.74], [2.08, 2.71, 12.64], [2.99, 0.11, 12.46], [-3.49, 10.36, 12.51], [-2.61, 7.76, 12.64], [-1.6, 5.18, 12.58], [-0.86, 2.49, 12.51], [0.06, -0.11, 12.27], [3.4, 11.82, 14.76], [4.28, 9.18, 14.86], [5.14, 6.53, 14.91], [6.02, 3.93, 14.9], [6.88, 1.3, 14.82], [0.45, 11.76, 14.75], [1.37, 9.16, 14.8], [2.23, 6.57, 14.95], [3.14, 3.95, 14.9], [3.99, 1.29, 14.81], [-2.45, 11.81, 14.77], [-1.52, 9.22, 14.81], [-0.68, 6.58, 14.89], [0.15, 3.9, 14.93], [1.05, 1.27, 14.78], [0.06, -0.01, 17.11], [-3.44, 10.51, 17.14], [-2.6, 7.84, 17.21], [-1.72, 5.22, 17.28], [-0.86, 2.59, 17.16], [5.84, -0.04, 17.08], [2.37, 10.48, 17.14], [3.26, 7.88, 17.22], [4.16, 5.28, 17.27], [5.0, 2.64, 17.2], [2.95, -0.05, 17.11], [-0.53, 10.52, 17.11], [0.34, 7.91, 17.2], [1.19, 5.25, 17.21], [2.06, 2.57, 17.18], [3.74, 10.61, 0.79], [8.1, 1.85, 0.71], [-0.65, 6.24, 0.96], [-0.68, 10.58, 0.74], [3.76, 1.87, 0.77], [3.73, 6.16, 0.94], [-1.93, 12.79, 1.65], [2.49, 4.01, 1.76], [2.45, 8.4, 1.76], [2.49, 12.79, 1.68], [6.84, 4.01, 1.75], [-1.9, 8.41, 1.82], [0.27, 0.58, 2.93], [0.28, 4.93, 3.06], [0.28, 9.35, 3.01], [4.66, 0.58, 2.95], [4.66, 4.92, 3.05], [4.66, 9.35, 3.04], [-2.84, 11.54, 3.86], [1.54, 2.77, 3.92], [1.55, 7.12, 3.98], [1.53, 11.54, 3.88], [5.92, 2.75, 3.91], [5.93, 7.11, 3.99], [3.73, 10.61, 5.14], [-0.65, 1.84, 5.18], [-0.62, 6.18, 5.26], [-0.64, 10.62, 5.14], [3.72, 1.86, 5.2], [3.72, 6.19, 5.26], [-1.92, 12.83, 6.04], [2.45, 4.01, 6.25], [2.48, 8.39, 6.11], [2.47, 12.8, 6.05], [6.84, 4.03, 6.14], [-1.89, 8.38, 6.09], [0.31, 0.56, 7.33], [0.68, 3.88, 8.56], [0.31, 9.34, 7.33], [4.64, 0.58, 7.36], [4.71, 4.94, 7.44], [4.68, 9.35, 7.33], [-2.84, 11.5, 8.13], [1.58, 7.16, 8.3], [1.54, 11.55, 8.21], [5.91, 2.7, 8.32], [5.98, 7.15, 8.36], [3.77, 10.56, 9.62], [-0.62, 1.81, 9.54], [-0.56, 6.12, 9.72], [-0.63, 10.61, 9.38], [3.68, 1.76, 9.71], [3.82, 6.29, 9.65], [-2.02, 12.62, 10.29], [2.54, 4.08, 10.53], [2.38, 8.55, 10.37], [2.53, 12.68, 10.35], [6.7, 3.93, 10.47], [-1.8, 8.52, 10.46]]}, "notes_on_the_results": {"doubts": ["For the Co vacancy, at the interface: in r²SCAN, the cell without the defect is magnetic, which may be an artefact.", "For the Co vacancy, at the interface: the final single point at its lowest form is magnetic, which lowers it by 0.11 eV in r²SCAN, and it wasn't relaxed in that state.", "For the Co vacancy, at the interface: the final single point at its highest point along [100] is magnetic, which lowers it by 0.31 eV in r²SCAN, and it wasn't relaxed in that state.", "For the Co vacancy, at the interface: the final single point at its highest point along [010] is magnetic, which lowers it by 0.31 eV in r²SCAN, and it wasn't relaxed in that state.", "For the Co vacancy, in the perfect crystal: the final single point at its highest point in any direction may be in another electronic state than the one that was relaxed, or differ by its mesh. Its largest force is 0.56 eV/Å.", "r²SCAN gives CoSi moments here that are probably that functional's error, and which have moved its values at such interfaces by up to about 30%. So the other methods are the better guide."]}, "run_times": ["search for forms and paths on the learned potential PET-OMAT (203 atoms): 5,531 s on 16 vCPUs (AMD EPYC).", "r²SCAN relaxations of forms, paths and saddles in the DFT code, 26 runs (203 atoms): 483 to 4,150 s each on 16 vCPUs (AMD EPYC, Intel Xeon).", "search for forms and paths on the learned potential PET-OMAT, 10 runs (127 to 203 atoms): 3 to 1,088 s each on 8 vCPUs (AMD EPYC, Intel Xeon).", "r²SCAN single point, with a search for lower electronic states, in the DFT code, in which at least one calculation stopped for want of memory, 8 runs: 163 to 561 s each on 16 vCPUs (AMD EPYC, Intel Xeon, Intel Xeon 6975P-C).", "r²SCAN single point, with a search for lower electronic states, in the DFT code, 22 runs (127 to 203 atoms): 47 to 594 s each on one H100.", "PBEsol stresses of the perfect crystal, for its lattice, in the DFT code (8 atoms): 11 s on 16 vCPUs (AMD EPYC).", "PBEsol single point, with a search for lower electronic states, in the DFT code, 3 runs (127 to 203 atoms): 19 to 64 s each on one H100.", "RPBE stresses of the perfect crystal, for its lattice, in the DFT code (8 atoms): 11 s on 16 vCPUs (AMD EPYC).", "RPBE single point, with a search for lower electronic states, in the DFT code, 2 runs (203 atoms): 43 to 55 s each on one H100.", "r²SCAN single point, with a search for lower electronic states, in the DFT code, 4 runs (127 to 204 atoms): 32 to 369 s each on one H200.", "PBEsol single point, with a search for lower electronic states, in the DFT code, 3 runs (127 to 204 atoms): 18 to 33 s each on one H200.", "RPBE single point, with a search for lower electronic states, in the DFT code, 4 runs (127 to 204 atoms): 20 to 43 s each on one H200.", "r²SCAN relaxations of forms, paths and saddles in the DFT code, 6 runs (127 atoms): 234 to 643 s each on 8 vCPUs (AMD EPYC)."]}